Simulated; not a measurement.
{"material": "P6₃/mmc BN(0001) on P4/nmm CaHI(001)", "family": "junctions of semiconductors and insulators", "design": {"substrate": "CaHI", "film": "BN", "fit": 1}, "method": "One abrupt interface between two stoichiometric slabs in vacuum, at 0 K, with the film strained to the substrate. Indices are on the axes of each space group's standard setting. Each crystal was relaxed beforehand in r²SCAN+rVV10 in VASP. The learned potential PET-MAD ranked its faces and endings, and with D3 chose the arrangement, and but for magnetic metals and some other magnets set the film's thinning and inner displacements and each slab's far face, which DFT holds as they are. r²SCAN+rVV10 in our DFT code (PAW, 480 eV, dipole correction) relaxed up to 6 Å on each side of the interface, and the same atoms of each slab alone, for up to three pairs of endings. The values are those of the pair with the highest work of separation less the cost of its two cuts, which is the potential's less what the bare slabs gain in DFT. Band edges are those of the unstrained bulk crystals in HSE06, plus any spin–orbit shift from r²SCAN in VASP, lined up by the atoms' potentials in each slab's middle, and followed to the interface along any field there.", "check_against_measurements": {"summary": "The valence offsets were compared with published measurements on 103 pairs, whatever face was measured, and the conduction offsets on 40, many of them derived from measured gaps. They were 0.91 and 0.93 eV off (root mean square). Half of the valence offsets were within 0.38 eV, but 19 missed by over 1 eV, and the worst by 3.9 eV. Sorted afterwards, those with a face that is said to be made neutral by a partly filled plane, or with a warning of a field, did no better than predicting no change, and those with a gap of over 6 eV were about 1.2 eV off. The work and the dipole are unchecked. About a fifth of the library was added after this comparison: most of its magnets, ordered alloys and semimetals, every crystal of over 24 atoms, and those with Pr, Nd or a noble gas.", "properties": {"valence offset": {"bar": "missed, with a mean error in a change of 0.92 eV, against a bar of 0.35 and 1.76 for predicting no change", "least_change_taken_as_resolved": "0.95 eV"}, "conduction offset": {"bar": "missed, with a mean error in a change of 0.70 eV, against a bar of 0.35 and 1.42 for predicting no change", "least_change_taken_as_resolved": "0.95 eV"}}}, "warnings": ["Nothing tests how far the two crystals would react in time, or whether this interface could be grown. Other faces, endings or oxygen contents can give very different values."], "substrate": {"formula": "CaHI", "space_group": "P4/nmm", "lattice_lengths_A": [4.012, 4.012, 8.758], "face": "(001)", "cells_in_the_ending": 1, "outer_planes_before_relaxing": "I, Ca at 1.6 Å, H₂ at 2.8 Å", "on_the_relaxed_bare_face": "each element's outermost atom lies at a depth of 0.0 Å for I, 1.6 Å for Ca and 2.8 Å for H", "hse06_gap_eV": 3.91, "r2scan_rvv10_gap_without_spin_orbit_coupling_eV": 3.6, "spin_orbit_coupling_included": true, "bare_ionisation_energy_eV": 6.61, "bare_electron_affinity_eV": 2.7}, "film": {"formula": "BN", "space_group": "P6_3/mmc", "lattice_lengths_A": [2.502, 2.502, 6.471], "face": "(0001)", "cells_in_the_ending": 1, "outer_planes_before_relaxing": "BN, BN at 3.2 Å", "on_the_relaxed_bare_face": "each element's outermost atom lies at a depth of 0.0 Å for B and 0.0 Å for N", "note": "The lattice lengths are the unstrained crystal's, and the bare levels the strained film's.", "hse06_gap_eV": 5.52, "r2scan_rvv10_gap_without_spin_orbit_coupling_eV": 4.72, "spin_orbit_coupling_included": false, "bare_ionisation_energy_eV": 6.53, "bare_electron_affinity_eV": 1.01}, "fit": "15 cells of BN(0001) on 5 of CaHI(001), with [25-70] along [120], in 80.5 Å² and 270 atoms; the film is strained by +1.4% and −2.4% in the plane and +0.2% along its normal", "values": {"valence_offset_eV": -0.14, "conduction_offset_eV": 1.46, "work_of_separation_J_per_m2": 0.26, "shortest_distance_across_A": 3.6, "interface_dipole_eV": -0.22, "alignment": "between types I and II, as the two valence edges are nearly level"}, "standard_errors": {}, "definitions": {"valence_offset_eV": "The film's valence edge less the substrate's.", "conduction_offset_eV": "The film's conduction edge less the substrate's.", "work_of_separation_J_per_m2": "The energy to part the interface into two relaxed slabs, with the film still strained.", "shortest_distance_across_A": "The shortest distance between an atom of the substrate and one of the film.", "interface_dipole_eV": "How far joining raises the film's levels against the substrate's, from where a common vacuum level puts them."}, "search": ["the learned potential PET-MAD, with D3's dispersion, relaxed 32 placings, and has a work of separation of 0.26 J/m² for this one", "CaHI ends, before relaxing and in one cell of its face, in I, Ca at 1.6 Å, H₂ at 2.8 Å", "BN ends, before relaxing and in one cell of its face, in BN, BN at 3.2 Å"], "other_endings": [], "bonding": "shortest distance across 3.60 Å (B–I, the film's atom first); contacts within 1.17 times their covalent radii and 0.7 Å of both atoms' shortest: none", "structure": {"cell_A": [[4.012, 8.023, 0.0], [-8.023, 4.012, 0.0], [0.0, 0.0, 57.6]], "symbols": "I Ca H H Ca I I Ca H H Ca I I Ca H H Ca I I Ca H H Ca I I Ca H H Ca I I Ca H H Ca I I Ca H H Ca I I Ca H H Ca I I Ca H H Ca I I Ca H H Ca I I Ca H H Ca I I Ca H H Ca I I Ca H H Ca I I Ca H H Ca I I Ca H H Ca I B N B N B N B N B N B N B N B N B N B N B N B N B N B N B N B N B N B N B N B N B N B N B N B N B N B N B N B N B N B N B N B N B N B N B N B N B N B N B N B N B N B N B N B N B N B N B N B N B N B N B N B N B N B N B N B N B N B N B N B N B N B N B N B N B N B N B N B N B N B N B N B N B N B N B N B N B N B N B N B N B N B N B N B N B N B N B N B N B N B N", "substrate_atoms": 90, "positions_from_the_learned_potential_A": [[-2.0, 4.01, 7.21], [-4.01, 6.02, 8.81], [-4.01, 4.01, 10.02], [-2.01, 6.02, 10.02], [-2.01, 4.01, 11.23], [-4.01, 6.02, 12.8], [-2.01, 4.01, 15.99], [-4.01, 6.02, 17.56], [-4.01, 4.01, 18.77], [-2.01, 6.02, 18.77], [-2.01, 4.01, 19.99], [-4.01, 6.02, 21.56], [-2.01, 4.01, 24.75], [-4.01, 6.02, 26.3], [-4.01, 4.01, 27.52], [-2.01, 6.02, 27.52], [-2.01, 4.01, 28.72], [-4.01, 6.01, 30.31], [-2.0, 8.02, 7.21], [-4.01, 10.03, 8.81], [-4.01, 8.02, 10.02], [-2.01, 10.03, 10.02], [-2.01, 8.02, 11.23], [-4.01, 10.03, 12.8], [-2.01, 8.02, 15.99], [-4.01, 10.03, 17.56], [-4.01, 8.02, 18.77], [-2.01, 10.03, 18.77], [-2.01, 8.02, 19.99], [-4.01, 10.03, 21.56], [-2.01, 8.02, 24.75], [-4.01, 10.03, 26.3], [-4.02, 8.02, 27.52], [-2.01, 10.03, 27.52], [-2.01, 8.02, 28.72], [-4.01, 10.02, 30.31], [-6.01, 4.01, 7.21], [0.0, 2.0, 8.81], [-8.02, 4.01, 10.02], [-6.02, 6.02, 10.02], [-6.02, 4.01, 11.23], [-0.0, 2.01, 12.8], [-6.02, 4.01, 15.99], [-0.0, 2.01, 17.56], [0.0, 0.0, 18.77], [-6.02, 6.02, 18.77], [-6.02, 4.01, 19.99], [-0.0, 2.01, 21.56], [-6.02, 4.01, 24.75], [-0.0, 2.0, 26.3], [4.01, 8.02, 27.52], [-6.02, 6.02, 27.52], [-6.02, 4.01, 28.72], [-0.0, 2.0, 30.32], [-6.01, 8.02, 7.21], [0.0, 6.02, 8.81], [0.0, 4.01, 10.02], [2.0, 6.02, 10.02], [2.01, 4.01, 11.23], [-0.0, 6.02, 12.8], [2.01, 4.01, 15.99], [-0.0, 6.02, 17.56], [-0.0, 4.01, 18.77], [2.01, 6.02, 18.77], [2.01, 4.01, 19.99], [-0.0, 6.02, 21.56], [2.01, 4.01, 24.75], [-0.0, 6.02, 26.3], [-0.0, 4.01, 27.52], [2.0, 6.02, 27.52], [2.0, 4.01, 28.72], [-0.0, 6.01, 30.32], [2.01, 8.02, 7.21], [0.0, 10.03, 8.81], [0.0, 8.02, 10.02], [-2.01, 2.01, 10.02], [2.01, 8.02, 11.23], [-4.01, 2.01, 12.8], [2.01, 8.02, 15.99], [-4.01, 2.01, 17.56], [-0.0, 8.02, 18.77], [-2.01, 2.01, 18.77], [2.01, 8.02, 19.99], [-4.01, 2.01, 21.56], [2.01, 8.02, 24.75], [-0.0, 10.03, 26.3], [-0.0, 8.02, 27.52], [-2.01, 2.0, 27.52], [2.0, 8.02, 28.72], [0.0, 10.03, 30.3], [1.23, 3.06, 50.39], [-0.12, 2.61, 50.39], [-0.11, 2.63, 47.05], [1.24, 3.08, 47.05], [1.23, 3.07, 43.71], [-0.12, 2.63, 43.71], [-0.12, 2.63, 40.47], [1.23, 3.08, 40.47], [1.24, 3.07, 37.12], [-0.11, 2.62, 37.12], [-0.08, 2.65, 33.8], [1.27, 3.1, 33.81], [-4.39, 6.54, 50.39], [-5.74, 6.09, 50.39], [-5.73, 6.1, 47.05], [-4.38, 6.55, 47.05], [-4.39, 6.55, 43.71], [-5.74, 6.1, 43.71], [-5.74, 6.1, 40.47], [-4.39, 6.55, 40.47], [-4.38, 6.55, 37.12], [-5.73, 6.1, 37.12], [-5.69, 6.13, 33.8], [-4.34, 6.58, 33.82], [-1.98, 6.0, 50.39], [-3.33, 5.56, 50.39], [-3.32, 5.57, 47.05], [-1.97, 6.02, 47.05], [-1.98, 6.02, 43.71], [-3.33, 5.57, 43.71], [-3.33, 5.57, 40.47], [-1.98, 6.02, 40.47], [-1.97, 6.01, 37.12], [-3.32, 5.56, 37.12], [-3.28, 5.59, 33.79], [-1.94, 6.04, 33.77], [-0.38, 1.19, 50.39], [2.29, 8.76, 50.39], [2.29, 8.78, 47.05], [-0.37, 1.21, 47.05], [-0.38, 1.2, 43.71], [2.28, 8.78, 43.71], [2.29, 8.78, 40.47], [-0.37, 1.2, 40.47], [-0.37, 1.2, 37.12], [2.29, 8.77, 37.12], [2.33, 8.8, 33.79], [-0.33, 1.23, 33.82], [-5.99, 4.67, 50.39], [-7.34, 4.22, 50.39], [-7.33, 4.23, 47.05], [-5.99, 4.68, 47.05], [-6.0, 4.68, 43.71], [-7.34, 4.23, 43.71], [-7.34, 4.23, 40.47], [-5.99, 4.68, 40.47], [-5.98, 4.67, 37.12], [-7.33, 4.22, 37.12], [-7.3, 4.26, 33.81], [-5.95, 4.71, 33.78], [-3.58, 4.13, 50.39], [-4.93, 3.68, 50.39], [-4.93, 3.7, 47.05], [-3.58, 4.15, 47.05], [-3.59, 4.14, 43.71], [-4.94, 3.7, 43.71], [-4.93, 3.7, 40.47], [-3.58, 4.15, 40.47], [-3.58, 4.14, 37.12], [-4.93, 3.69, 37.12], [-4.89, 3.72, 33.78], [-3.54, 4.17, 33.77], [-1.18, 3.6, 50.39], [-2.53, 3.15, 50.39], [-2.52, 3.16, 47.05], [-1.17, 3.61, 47.05], [-1.18, 3.61, 43.71], [-2.53, 3.16, 43.71], [-2.53, 3.16, 40.47], [-1.18, 3.61, 40.47], [-1.17, 3.6, 37.12], [-2.52, 3.15, 37.12], [-2.48, 3.18, 33.77], [-1.13, 3.64, 33.78], [2.03, 7.34, 50.39], [0.68, 6.89, 50.39], [0.69, 6.91, 47.05], [2.04, 7.36, 47.05], [2.03, 7.35, 43.71], [0.68, 6.9, 43.71], [0.68, 6.91, 40.47], [2.03, 7.35, 40.47], [2.04, 7.35, 37.12], [0.69, 6.9, 37.12], [0.73, 6.93, 33.8], [2.08, 7.38, 33.78], [-3.58, 10.82, 50.39], [3.09, 6.36, 50.39], [3.1, 6.37, 47.05], [-3.58, 10.83, 47.05], [-3.59, 10.83, 43.71], [3.09, 6.37, 43.71], [3.09, 6.37, 40.47], [-3.58, 10.83, 40.47], [-3.58, 10.82, 37.12], [3.09, 6.36, 37.12], [3.13, 6.39, 33.81], [-3.54, 10.86, 33.82], [-1.18, 10.28, 50.39], [-2.53, 9.83, 50.39], [-2.52, 9.85, 47.05], [-1.17, 10.3, 47.05], [-1.18, 10.3, 43.71], [-2.53, 9.85, 43.71], [-2.53, 9.85, 40.47], [-1.18, 10.3, 40.47], [-1.17, 10.29, 37.12], [-2.52, 9.84, 37.12], [-2.48, 9.87, 33.8], [-1.13, 10.32, 33.79], [-2.78, 1.73, 50.39], [-0.12, 9.3, 50.39], [-0.11, 9.31, 47.05], [-2.78, 1.74, 47.05], [-2.79, 1.74, 43.71], [-0.12, 9.31, 43.71], [-0.12, 9.31, 40.47], [-2.78, 1.74, 40.47], [-2.77, 1.73, 37.12], [-0.11, 9.3, 37.12], [-0.07, 9.34, 33.78], [-2.74, 1.76, 33.78], [-5.19, 8.95, 50.39], [1.48, 4.49, 50.39], [1.49, 4.5, 47.05], [-5.18, 8.96, 47.05], [-5.19, 8.96, 43.71], [1.48, 4.5, 43.71], [1.49, 4.5, 40.47], [-5.19, 8.96, 40.47], [-5.19, 8.95, 37.12], [1.49, 4.49, 37.12], [1.53, 4.52, 33.81], [-5.15, 8.98, 33.81], [-2.78, 8.41, 50.39], [-4.13, 7.96, 50.39], [-4.12, 7.98, 47.05], [-2.78, 8.43, 47.05], [-2.79, 8.42, 43.71], [-4.13, 7.97, 43.71], [-4.13, 7.98, 40.47], [-2.78, 8.42, 40.47], [-2.78, 8.42, 37.12], [-4.13, 7.97, 37.12], [-4.09, 8.0, 33.8], [-2.74, 8.45, 33.78], [-0.38, 7.88, 50.39], [-1.72, 7.43, 50.39], [-1.72, 7.44, 47.05], [-0.37, 7.89, 47.05], [-0.38, 7.89, 43.71], [-1.73, 7.44, 43.71], [-1.72, 7.44, 40.47], [-0.37, 7.89, 40.47], [-0.37, 7.88, 37.12], [-1.72, 7.43, 37.12], [-1.68, 7.46, 33.78], [-0.33, 7.91, 33.78], [0.43, 5.47, 50.39], [-0.92, 5.02, 50.39], [-0.92, 5.03, 47.05], [0.43, 5.48, 47.05], [0.42, 5.48, 43.71], [-0.93, 5.03, 43.71], [-0.92, 5.03, 40.47], [0.43, 5.48, 40.47], [0.43, 5.48, 37.12], [-0.92, 5.03, 37.12], [-0.88, 5.06, 33.79], [0.47, 5.51, 33.82]], "relaxed_positions_A": [[-2.0, 4.01, 7.21], [-4.01, 6.02, 8.81], [-4.01, 4.01, 10.02], [-2.01, 6.02, 10.02], [-2.01, 4.01, 11.23], [-4.01, 6.02, 12.8], [-2.01, 4.01, 15.99], [-4.01, 6.02, 17.56], [-4.01, 4.01, 18.77], [-2.01, 6.02, 18.77], [-2.01, 4.01, 19.99], [-4.01, 6.02, 21.56], [-2.01, 4.01, 24.75], [-4.01, 6.02, 26.31], [-4.01, 4.01, 27.51], [-2.01, 6.02, 27.51], [-2.01, 4.01, 28.71], [-4.01, 6.01, 30.28], [-2.0, 8.02, 7.21], [-4.01, 10.03, 8.81], [-4.01, 8.02, 10.02], [-2.01, 10.03, 10.02], [-2.01, 8.02, 11.23], [-4.01, 10.03, 12.8], [-2.01, 8.02, 15.99], [-4.01, 10.03, 17.56], [-4.01, 8.02, 18.77], [-2.01, 10.03, 18.77], [-2.01, 8.02, 19.99], [-4.01, 10.03, 21.56], [-2.01, 8.02, 24.75], [-4.01, 10.03, 26.31], [-4.01, 8.02, 27.51], [-2.01, 10.03, 27.51], [-2.01, 8.02, 28.72], [-4.01, 10.03, 30.29], [-6.01, 4.01, 7.21], [0.0, 2.0, 8.81], [-8.02, 4.01, 10.02], [-6.02, 6.02, 10.02], [-6.02, 4.01, 11.23], [0.0, 2.01, 12.8], [-6.02, 4.01, 15.99], [0.0, 2.01, 17.56], [0.0, 0.0, 18.77], [-6.02, 6.02, 18.77], [-6.02, 4.01, 19.99], [0.0, 2.01, 21.56], [-6.02, 4.01, 24.75], [-0.0, 2.0, 26.31], [4.01, 8.02, 27.51], [-6.02, 6.02, 27.51], [-6.02, 4.01, 28.71], [0.01, 2.01, 30.28], [-6.01, 8.02, 7.21], [0.0, 6.02, 8.81], [0.0, 4.01, 10.02], [2.0, 6.02, 10.02], [2.01, 4.01, 11.23], [0.0, 6.02, 12.8], [2.01, 4.01, 15.99], [0.0, 6.02, 17.56], [0.0, 4.01, 18.77], [2.01, 6.02, 18.77], [2.01, 4.01, 19.99], [0.0, 6.02, 21.56], [2.01, 4.01, 24.75], [-0.0, 6.02, 26.31], [0.0, 4.01, 27.51], [2.0, 6.02, 27.51], [2.01, 4.01, 28.71], [-0.0, 6.02, 30.29], [2.01, 8.02, 7.21], [0.0, 10.03, 8.81], [0.0, 8.02, 10.02], [-2.01, 2.01, 10.02], [2.01, 8.02, 11.23], [-4.01, 2.01, 12.8], [2.01, 8.02, 15.99], [-4.01, 2.01, 17.56], [0.0, 8.02, 18.77], [-2.01, 2.01, 18.77], [2.01, 8.02, 19.99], [-4.01, 2.01, 21.56], [2.01, 8.02, 24.75], [-0.0, 10.03, 26.31], [-0.0, 8.02, 27.51], [-2.01, 2.0, 27.51], [2.01, 8.02, 28.72], [0.0, 10.03, 30.29], [1.27, 3.07, 50.26], [-0.08, 2.62, 50.26], [-0.08, 2.63, 46.93], [1.27, 3.08, 46.93], [1.26, 3.08, 43.58], [-0.09, 2.63, 43.58], [-0.08, 2.63, 40.34], [1.27, 3.08, 40.34], [1.23, 3.07, 37.11], [-0.12, 2.62, 37.11], [-0.07, 2.65, 33.83], [1.28, 3.1, 33.83], [-4.35, 6.55, 50.26], [-5.7, 6.1, 50.26], [-5.69, 6.11, 46.93], [-4.34, 6.56, 46.93], [-4.35, 6.56, 43.58], [-5.7, 6.11, 43.58], [-5.7, 6.11, 40.34], [-4.35, 6.56, 40.34], [-4.38, 6.54, 37.11], [-5.73, 6.1, 37.11], [-5.69, 6.13, 33.83], [-4.34, 6.58, 33.85], [-1.94, 6.01, 50.26], [-3.29, 5.56, 50.26], [-3.28, 5.58, 46.93], [-1.94, 6.03, 46.93], [-1.95, 6.02, 43.58], [-3.29, 5.57, 43.58], [-3.29, 5.57, 40.34], [-1.94, 6.02, 40.34], [-1.98, 6.01, 37.11], [-3.33, 5.56, 37.11], [-3.28, 5.59, 33.82], [-1.94, 6.04, 33.81], [-0.34, 1.2, 50.26], [2.33, 8.77, 50.26], [2.33, 8.79, 46.93], [-0.33, 1.21, 46.93], [-0.34, 1.21, 43.58], [2.32, 8.78, 43.58], [2.33, 8.78, 40.34], [-0.34, 1.21, 40.34], [-0.37, 1.2, 37.11], [2.29, 8.77, 37.11], [2.33, 8.8, 33.83], [-0.33, 1.23, 33.85], [-5.95, 4.67, 50.26], [-7.3, 4.22, 50.26], [-7.3, 4.24, 46.93], [-5.95, 4.69, 46.93], [-5.96, 4.69, 43.58], [-7.31, 4.24, 43.58], [-7.3, 4.24, 40.34], [-5.95, 4.69, 40.34], [-5.99, 4.67, 37.11], [-7.34, 4.22, 37.11], [-7.3, 4.25, 33.83], [-5.95, 4.7, 33.8], [-3.55, 4.14, 50.26], [-4.9, 3.69, 50.26], [-4.89, 3.7, 46.93], [-3.54, 4.15, 46.93], [-3.55, 4.15, 43.58], [-4.9, 3.7, 43.58], [-4.9, 3.7, 40.34], [-3.55, 4.15, 40.34], [-3.58, 4.14, 37.11], [-4.93, 3.69, 37.11], [-4.89, 3.72, 33.81], [-3.54, 4.17, 33.81], [-1.14, 3.6, 50.26], [-2.49, 3.15, 50.26], [-2.48, 3.17, 46.93], [-1.13, 3.62, 46.93], [-1.14, 3.62, 43.58], [-2.49, 3.17, 43.58], [-2.49, 3.17, 40.34], [-1.14, 3.62, 40.34], [-1.17, 3.6, 37.11], [-2.52, 3.15, 37.11], [-2.48, 3.18, 33.82], [-1.13, 3.63, 33.81], [2.07, 7.35, 50.26], [0.72, 6.9, 50.26], [0.73, 6.91, 46.93], [2.08, 7.36, 46.93], [2.07, 7.36, 43.58], [0.72, 6.91, 43.58], [0.72, 6.91, 40.34], [2.07, 7.36, 40.34], [2.03, 7.35, 37.11], [0.69, 6.9, 37.11], [0.73, 6.93, 33.82], [2.08, 7.38, 33.81], [-3.55, 10.82, 50.26], [3.13, 6.36, 50.26], [3.13, 6.38, 46.93], [-3.54, 10.84, 46.93], [-3.55, 10.84, 43.58], [3.12, 6.38, 43.58], [3.13, 6.38, 40.34], [-3.55, 10.84, 40.34], [-3.58, 10.83, 37.11], [3.09, 6.36, 37.11], [3.13, 6.39, 33.83], [-3.54, 10.85, 33.84], [-1.14, 10.29, 50.26], [-2.49, 9.84, 50.26], [-2.48, 9.85, 46.93], [-1.13, 10.3, 46.93], [-1.14, 10.3, 43.58], [-2.49, 9.85, 43.58], [-2.49, 9.85, 40.34], [-1.14, 10.3, 40.34], [-1.17, 10.29, 37.11], [-2.52, 9.84, 37.11], [-2.48, 9.87, 33.82], [-1.13, 10.32, 33.82], [-2.74, 1.73, 50.26], [-0.08, 9.31, 50.26], [-0.08, 9.32, 46.93], [-2.74, 1.75, 46.93], [-2.75, 1.74, 43.58], [-0.09, 9.32, 43.58], [-0.08, 9.32, 40.34], [-2.74, 1.74, 40.34], [-2.78, 1.73, 37.11], [-0.12, 9.31, 37.11], [-0.07, 9.33, 33.82], [-2.74, 1.76, 33.83], [-5.15, 8.95, 50.26], [1.52, 4.49, 50.26], [1.53, 4.51, 46.93], [-5.15, 8.97, 46.93], [-5.16, 8.96, 43.58], [1.52, 4.5, 43.58], [1.52, 4.5, 40.34], [-5.15, 8.97, 40.34], [-5.19, 8.95, 37.11], [1.49, 4.49, 37.11], [1.53, 4.52, 33.84], [-5.14, 8.98, 33.83], [-2.74, 8.42, 50.26], [-4.09, 7.97, 50.26], [-4.09, 7.98, 46.93], [-2.74, 8.43, 46.93], [-2.75, 8.43, 43.58], [-4.1, 7.98, 43.58], [-4.09, 7.98, 40.34], [-2.74, 8.43, 40.34], [-2.78, 8.42, 37.11], [-4.13, 7.97, 37.11], [-4.09, 8.0, 33.83], [-2.74, 8.45, 33.81], [-0.34, 7.88, 50.26], [-1.69, 7.43, 50.26], [-1.68, 7.45, 46.93], [-0.33, 7.9, 46.93], [-0.34, 7.9, 43.58], [-1.69, 7.45, 43.58], [-1.69, 7.45, 40.34], [-0.34, 7.9, 40.34], [-0.37, 7.88, 37.11], [-1.72, 7.43, 37.11], [-1.68, 7.46, 33.81], [-0.33, 7.91, 33.81], [0.46, 5.48, 50.26], [-0.88, 5.03, 50.26], [-0.88, 5.04, 46.93], [0.47, 5.49, 46.93], [0.46, 5.49, 43.58], [-0.89, 5.04, 43.58], [-0.88, 5.04, 40.34], [0.47, 5.49, 40.34], [0.43, 5.48, 37.11], [-0.92, 5.03, 37.11], [-0.88, 5.06, 33.82], [0.47, 5.5, 33.85]], "largest_force_eV_per_A": 0.043}, "run_times": ["structure search with the learned potential PET-MAD and D3 (270 atoms): 1,203 s on 16 vCPUs (AMD EPYC).", "r²SCAN+rVV10 potentials and edges of a bulk crystal in our DFT code, 2 runs (4 to 6 atoms): 3 to 4 s each on 16 vCPUs (AMD EPYC).", "HSE06 band edges of a bulk crystal in our DFT code, 2 runs (4 to 6 atoms): 4 to 10 s each on 16 vCPUs (AMD EPYC).", "r²SCAN+rVV10 relaxation of a slab in our DFT code, 3 runs (90 to 270 atoms): 52 to 543 s each on 16 vCPUs (Intel Xeon).", "r²SCAN+rVV10 single point of a slab in our DFT code (270 atoms): 222 s on 60 vCPUs (Intel Xeon).", "r²SCAN+rVV10 single point of a slab in our DFT code, 2 runs (90 to 180 atoms): 84 to 93 s each on 16 vCPUs (AMD EPYC)."]}